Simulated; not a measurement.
{"formula": "Ti5Ga3S", "space_group": "P6_3/mcm", "property": "magnetic ground state among collinear orders", "method": {"name": "r²SCAN", "program": "dft", "known_error": "On metals with no moment on V to Ni or in an f shell in our tests, it told rightly whether a magnet has a net moment or is an antiferromagnet in 4 of 7, gave moments to 7 of 18 that have no magnetic order, and made weak magnets' moments several times too large. Its competing phases and elements may have used any of our builds. Put on one zero, their energies agreed within 0.13 meV per atom in nine of ten, but about one magnetic run in fifty ended in another state."}, "notes": ["The moments are spins alone, and a site's is that within a sphere whose radius is about 0.4 of its atom's shortest bond.", "A label such as Ti1 counts that element's sites, in the structure's order."], "caution": "Some of these results are doubtful; see the notes after them.", "values": {"magnetic_order": "antiferromagnetic", "kind_of_order_is_decided_in_this_method": true, "net_moment_μB_per_formula_unit": 0.0, "site_moments_μB": {"Ti1": [0.41, -0.41], "Ti2": [0.05, -0.05, 0.02, -0.02]}, "list_of_orders": [{"order": "the ground state's order (spins opposed in none of the Ti1–Ti1 pairs at 2.78 Å and 2/3 at 4.44 Å)", "energy_meV_per_magnetic_atom": -4.1}, {"order": "spins opposed in none of the Ti1–Ti1 pairs at 2.78 Å and 1/3 at 4.44 Å", "energy_meV_per_magnetic_atom": -1.1}, {"order": "parallel spins (0.3 μB on Ti)", "energy_meV_per_magnetic_atom": 0}, {"order": "spins opposed in none of the Ti1–Ti1 pairs at 2.78 Å and all at 4.44 Å", "energy_meV_per_magnetic_atom": 3.5}]}, "structure": {"cell": {"a": 7.682, "c": 5.558}, "sites": [["Ti", "4d", "1/3", "2/3", 0], ["Ti", "6g", 0.2536, 0, 0.25], ["Ga", "6g", 0.5994, 0, 0.25], ["S", "2b", 0, 0, 0]], "relaxed_in": "r²SCAN", "starting_structure": "a guess, made by putting other elements into another crystal's structure, and relaxing or resizing it with learned potentials"}, "ground_state": {"method": "r²SCAN", "program": "dft", "energy_above_hull_meV_per_atom": 8}, "notes_on_the_results": {"notes": ["By their coarse meshes of k-points, the list's energies can be several meV off.", "Spins are parallel out to 2.78 Å, and opposed in 2/3 of the Ti1–Ti1 pairs at 4.44 Å and in 2/3 at 5.23 Å. The spins form alternating (110) layers, 3.8 Å apart. DFT often gives a metal weak moments that the real one lacks, so this one's may not be real.", "This is the lowest state found from 14 collinear starts. The list's distances and energies, per magnetic atom, are from rougher runs with fewer k-points, on the structure relaxed from parallel spins. With the full k-points, and relaxed only where that promised a gain, this state lies 4.7 meV per magnetic atom below parallel spins. Relaxing this order promised next to no gain, so its structure is the one to which the parallel start relaxed. The list leaves out further states, from +10.3 up. The atoms that count as magnetic here are 2/5 of the Ti."]}}